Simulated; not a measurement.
{"formula": "Ca(NH3)2Cl2", "space_group": "Imma", "property": "orbital make-up of the electronic states", "method": {"name": "r²SCAN+rVV10, with Löwdin's projections of the states", "program": "our DFT code", "known_error": "In our tests on 61 crystals, our DFT code and VASP agreed within 0.05 eV on a centre and 1 point on a share nine times in ten, but another choice of orbitals often changes a share by 10 to 60% of itself, and typically moves a centre by 0.1 eV, or by 0.3 for an early metal's d and 0.7 for a metal's p."}, "notes": ["Our DFT code projects the states on free atoms' orbitals, made orthogonal by Löwdin's method, and our own script averages over energy, so counts and shares are approximate.", "A shell's centre is the mean energy of the middle 80% of its filled states, over all its element's atoms, and its marks are the means around their 10% and 90% points. Its count includes its share of the bonds, so a formally empty shell has one too.", "What a shell has below the lowest energy that is counted, as in the 2s bands of N, O and F, is left out, so its count can be short.", "Energies are from the valence-band top, and states are counted down to −12 eV. A shell may have gaps between its marks, so its centre is a mean and needn't be a level. Weight in a distant band can pull a mark far out, and the centre too.", "The shares of the highest filled and the lowest empty state are means over any states that are degenerate with them. Those within 0.3 eV can differ, since a flatter band nearby can outweigh that state.", "The empty d shell of Ca is projected on for the shares, and not for the counts.", "The d shell of Ca is wide enough to take in part of the neighbours' states, so its weight in the filled states can be too high.", "The remaining notes are on the crystal's structure and ground state.", "The gap in r²SCAN+rVV10 is typically 20 to 30% too narrow, by our tests."], "caution": "Some of these results are doubtful; see the notes after them.", "structure": {"cell": {"a": 7.99, "b": 8.587, "c": 8.306}, "sites": [["Ca", "4e", 0, 0.25, 0.2411], ["N", "8h", 0, 0.0371, 0.7674], ["H", "8h", 0, 0.0889, 0.6572], ["H", "16j", 0.101, 0.0817, 0.8266], ["Cl", "8i", 0.24, 0.25, 0.4747]], "relaxed_in": "r²SCAN+rVV10", "starting_structure": "a guess, made by putting other elements into another crystal's structure, and relaxing or resizing it with learned potentials"}, "values": {"filled_shells": {"N 2p": {"electrons_per_atom": 4.4, "centre_eV": -3.77, "lower_mark_eV": -5.5, "upper_mark_eV": -0.7}, "H 1s": {"electrons_per_atom": 0.5, "centre_eV": -5.37, "lower_mark_eV": -5.6, "upper_mark_eV": -4.6}, "Cl 3p": {"electrons_per_atom": 5.8, "centre_eV": -1.04, "lower_mark_eV": -1.8, "upper_mark_eV": -0.6}}, "shares_within_0.3_eV_of_the_valence_band_top_percent": {"Cl 3p": 55, "N 2p": 40, "Ca 3d": 1, "the rest": 4}, "shares_within_0.3_eV_of_the_conduction_band_bottom_percent": {"H 1s": 26, "Cl 3p": 1, "Ca 3d": 1, "N 2p": 1, "the rest": 70}, "shares_of_the_highest_filled_state_percent": {"Cl 3p": 52, "N 2p": 44, "the rest": 3}, "shares_of_the_lowest_empty_state_percent": {"H 1s": 26, "N 2p": 1, "Ca 3d": 1, "the rest": 73}}, "ground_state": {"method": "r²SCAN+rVV10", "program": "our DFT code", "energy_above_hull_meV_per_atom": 0, "magnetic_order": "none"}, "notes_on_the_results": {"notes": ["The rest of the states lies in shells that aren't named, such as most elements' outer s, or in no orbital, as between the atoms. At the conduction-band bottom it is so large that the named shells are a poor description. Most metals' empty p shells aren't projected on, so their neighbours' counts and shares take in part of that weight."]}, "run_times": {"this_property": ["Our DFT code, r²SCAN+rVV10 single point with density of states, 2 runs (22 atoms, 5×5×5 k-mesh, 10×10×10 k-mesh for the density of states): 27 to 32 s each on 16 vCPUs (Intel Xeon).", "Of these, the runs added for the analysis of the shells (methods run: r²SCAN+rVV10) used 8.5 vCPU-minutes.", "Of these, the runs added for the analysis of the band edges (methods run: r²SCAN+rVV10) used 7.2 vCPU-minutes.", "A calculation may also rest on runs that weren't added for it."]}}